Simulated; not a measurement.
{"what": "the Hf 4f XPS line, atom by atom", "series": ["the Hf 4f line in this stack, by the atom's bonds and depth, with typical atoms of the commonest and the most unlike bondings"], "stack": "La-doped HfO₂/SiO₂ on Si(001)", "model": "The clean cell has 287 atoms and is 10.9 × 10.9 Å in the plane. It repeats 16 Å of Si, 6 Å of amorphous SiO₂, 11 Å of amorphous HfO₂ and 6 Å of amorphous SiO₂, with no vacuum. The cell is a periodic stack of 16 Å of Si(001), at its own r²SCAN lattice in the plane, and 11 Å of amorphous HfO₂, of about 9.0 g/cm³, with 6 Å of amorphous SiO₂ between them on each side. Two La atoms (1.7×10¹⁴ cm⁻²) lie at each interface of the SiO₂ with the HfO₂, as a dipole layer. The channel's two faces have 24 Si–O and 4 Si–H bonds, and 2 Si–Si between their own atoms. The film has just enough oxygen to close every shell. The learned potentials NEP89 and PET-MAD melted the film and cooled it over about 160 ps, with restraints that kept the faces' chosen bonds, the layers and a small dipole, and kept it from crystallising. It was chosen from several such quenches for a clean gap and a weak field in the channel, in r²SCAN. r²SCAN made and undid 24 defects in it, to let it settle, and relaxed its atoms and its period. A real interface has many local structures, and this is only one model.", "method": "XPS binding energies by ΔSCF in VASP 6.6.1, with plane waves to 420 eV and PAW potentials, in the screened hybrid HSE06, the meta-GGA r²SCAN and the GGA PBEsol, each self-consistent. A binding energy is the total energy with one core electron taken from one atom, less the ground state's, with the atoms held. The valence electrons relax about the hole. The hole is spherical and has no spin, and the other core electrons are frozen, so there are no multiplets, spin–orbit splittings, satellites or widths. The structures were relaxed beforehand in our DFT code's HSE06. The runs have the one k-point (¼, ¼, ¼). The electron leaves the cell, and the hole's periodic images are removed by this study's own solution of Komsa and Pasquarello's model, with the layers' calculated optical permittivities. That leaves a lone hole at its nearest interface, with the thick layer on each side going on for ever, and with any layer of under 8.5 Å between them as it is. No layer has free carriers. The PAW files are H, Hf_sv_GW, La, O and Si_GW. VASP's warning from BRMIX comes once, as a charged cell's run starts from neutral atoms' densities, and is harmless there. Where mixing didn't settle, a run went on by direct minimisation, and any error from FEXCP is that first try's.", "known_errors": "Against measurements, this study's HSE06 values (r²SCAN's at metals) were off on average by 0.32 eV (28.4%) in 55 shifts of atoms at interfaces or defects (with the right sign in 50 of the 51 of 0.3 eV or more), 0.33 eV (12.1%) in 16 shifts between layers (with the right sign in 16 of the 16 of 0.3 eV or more) and 0.42 eV (42% of a typical shift of 1 eV) in 38 lines counted from another element's or from a metal's Fermi level. Our marks are 25% with nine right signs in ten for each of the first two groups, and 0.5 eV for the third. By those, the first misses. Without GeO₂'s values, whose miss led us to change Ge's PAW file, the first group was 0.29 eV (26.6%) off, and the first misses. 49 more measured values have no calculated one. A measured peak's assignment to a bonding is itself often inferred, and some were measured on another shell, as Ga's and Ge's 3d. As a test of the frozen core, HSE06's shifts between gas molecules were set against all-electron ΔSCF in PySCF: Hf 4f was, on average over 3 shifts, 0.29 eV (21%) too large. In r²SCAN, a cell of twice the area moved six shifts in three clean stacks by up to 0.04 eV (4% of a shift of 1 eV), and a 4 × 4 mesh of k-points by up to 0.01. A shift between two layers includes this model's interface dipole. Its error can only be judged from the band offsets, which have the functional's own error too.", "notes": ["No value is given where a run didn't converge or gave no result. That is so in HSE06 for Hf259, Hf197, Hf120, Hf125, Hf167, Hf156 and Hf279.", "A hole and its periodic images can pull an empty level under the filled ones, and the lowest state then has electrons in that level, which sudden photoemission need not put there. Where that happened or was likely, or the run didn't settle, the value is instead that of the state which direct minimisation reaches from the ground state's orbitals, with no empty bands, of which VASP warns. That is so in r²SCAN and PBEsol for Hf259, Hf197, Hf120, Hf125, Hf167, Hf156 and Hf279.", "No hole was made on La, as in tests that pulled its empty 4f shell under the filled levels, and didn't converge."], "conventions": "A shift is positive where the binding energy is higher, and counts from a layer's mean line in the clean stack: Hf 4f from that of the amorphous HfO₂. A mean line is that of the layer's regular inner atoms, with their mean initial state and the mean screening of up to three of them. A shift's initial-state part is that of the core's Kohn–Sham level in the ground state, and its final-state part is the rest, which comes from how the hole is screened. Each binding energy is calculated as a difference from the same line in a gas. A shift uses no measured value. The valence edge of Si is its bulk's, at the layer's middle in the clean stack, in each functional's own bands, and a crystal's includes spin–orbit coupling. Its distance from this cell's last filled level is our DFT code's, with r²SCAN's for PBEsol. A measurement from the Fermi level is higher by that level's height over the edge. An IAO charge is an atom's charge in our DFT code's intrinsic atomic orbitals, in HSE06, without the hole. Atoms keep their numbers in the clean stack. A depth counts from the plane that divides two layers, which an interface's own atoms can lie on either side of. Interface 1 is the upper (001) face of Si under SiO₂. Interface 2 is the first interface of SiO₂ with HfO₂. Interface 3 is the second interface of SiO₂ with HfO₂. Interface 4 is the lower (001) face of Si under SiO₂.", "mean_lines": [{"line": "Hf 4f", "layer": "amorphous HfO₂", "inner_atoms": 15, "of_which_a_hole_counts_in_the_mean": 3, "shift_eV": "the zero", "Hf 4f binding energy from the valence edge of Si, less that of gaseous HfF₄ from the vacuum, eV": {"r²SCAN": -8.71, "PBEsol": -8.57}, "standard_deviation_of_their_initial_state_shifts_in_PBEsol_eV": 0.26, "slope_of_the_layer's_initial_state_shifts_along_z_in_PBEsol_eV_per_nm": 0.19, "part of the line that is screening by the other layers, in the continuum model, eV": 0.01}], "atoms_with_a_hole": [{"atom": "Hf125", "place": "0.3 Å into the amorphous SiO₂ from interface 2", "bonds_angstrom": {"O185": 1.947, "O155": 1.985, "O177": 2.017, "O123": 2.035, "O253": 2.16, "O204": 2.752}, "iao_charge": 1.61, "Hf 4f shift, eV": {"r²SCAN": 0.41, "PBEsol": 0.41}, "parts_of_PBEsol's_shift_eV": {"initial_state": 0.18, "final_state": 0.23}}, {"atom": "Hf167", "place": "0.7 Å into the amorphous HfO₂ from interface 2", "bonds_angstrom": {"O239": 1.931, "O140": 1.975, "O211": 2.052, "O207": 2.094, "O123": 2.183}, "iao_charge": 1.63, "Hf 4f shift, eV": {"r²SCAN": 0.19, "PBEsol": 0.23}, "parts_of_PBEsol's_shift_eV": {"initial_state": 0.01, "final_state": 0.22}}, {"atom": "Hf120", "place": "5.3 Å into the amorphous HfO₂ from interface 3", "bonds_angstrom": {"O219": 2.029, "O221": 2.048, "O179": 2.052, "O257": 2.079, "O175": 2.087, "O227": 2.113}, "iao_charge": 1.52, "Hf 4f shift, eV": {"r²SCAN": -0.33, "PBEsol": -0.32}, "parts_of_PBEsol's_shift_eV": {"initial_state": -0.33, "final_state": 0.01}}, {"atom": "Hf259", "place": "4.7 Å into the amorphous HfO₂ from interface 3", "bonds_angstrom": {"O275": 2.041, "O233": 2.048, "O286": 2.089, "O277": 2.106, "O224": 2.18, "O214": 2.23}, "iao_charge": 1.59, "Hf 4f shift, eV": {"r²SCAN": 0.29, "PBEsol": 0.27}, "parts_of_PBEsol's_shift_eV": {"initial_state": 0.28, "final_state": -0.01}}, {"atom": "Hf197", "place": "4.1 Å into the amorphous HfO₂ from interface 3", "bonds_angstrom": {"O126": 1.963, "O282": 2.036, "O133": 2.061, "O278": 2.106, "O233": 2.246, "O226": 2.441}, "iao_charge": 1.58, "Hf 4f shift, eV": {"r²SCAN": 0.1, "PBEsol": 0.11}, "parts_of_PBEsol's_shift_eV": {"initial_state": 0.11, "final_state": 0.0}}, {"atom": "Hf156", "place": "2.1 Å into the amorphous HfO₂ from interface 3", "bonds_angstrom": {"O258": 2.023, "O171": 2.029, "O165": 2.063, "O272": 2.074, "O169": 2.22, "O159": 2.284, "O250": 2.334}, "iao_charge": 1.47, "Hf 4f shift, eV": {"r²SCAN": -0.19, "PBEsol": -0.18}, "parts_of_PBEsol's_shift_eV": {"initial_state": -0.18, "final_state": 0.0}}, {"atom": "Hf279", "place": "1.3 Å into the amorphous HfO₂ from interface 3", "bonds_angstrom": {"O208": 1.985, "O151": 2.064, "O136": 2.142, "O139": 2.162, "O122": 2.24, "O157": 2.282, "O278": 2.303}, "iao_charge": 1.62, "Hf 4f shift, eV": {"r²SCAN": 0.39, "PBEsol": 0.39}, "parts_of_PBEsol's_shift_eV": {"initial_state": 0.35, "final_state": 0.04}}], "agreement_of_the_functionals_on_those_shifts": {"margin": 0.1, "PBEsol against r²SCAN": {"on_each_atom's_sign": {"agree": 6, "disagree": 0, "too_close_to_tell": 1}, "on_each_pair's_order": {"agree": 17, "disagree": 0, "too_close_to_tell": 4}, "mean_difference": 0.00714, "mean_absolute_difference_as_percent_of_the_mean_size": 4.7, "mean_absolute_difference_in_changes_between_atoms_as_percent_of_their_mean_size": 5.9}}, "PBEsol's initial-state shifts of all the Hf atoms, with no hole": [{"layer": "amorphous HfO₂", "bonded_to": "five O", "atoms": 5, "mean_eV": -0.14, "range_eV": [-0.46, 0.11]}, {"layer": "amorphous HfO₂", "bonded_to": "six O", "atoms": 18, "mean_eV": 0.09, "range_eV": [-0.45, 0.5]}, {"layer": "amorphous HfO₂", "bonded_to": "seven O", "atoms": 6, "mean_eV": 0.1, "range_eV": [-0.18, 0.37]}], "median minutes for one hole on 32 CPUs, with each functional starting from the last one's orbitals": {"PBEsol": 4.0, "r²SCAN": 12.7}, "run_times": ["single points of the ground state in VASP, in PBEsol, then r²SCAN, then HSE06 (287 atoms): 8,296 s on 32 vCPUs (AMD EPYC).", "single points with a core hole and no empty bands in VASP, from PBEsol's ground state, in PBEsol, then r²SCAN, then HSE06, 13 runs (287 atoms): 24,260 to 38,866 s each on 32 vCPUs (AMD EPYC, Intel Xeon).", "single points in VASP, with no result as it passed its time limit: 43,204 s on 32 vCPUs (AMD EPYC)."]}